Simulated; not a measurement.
{"subject": "a clean grain boundary", "material": "WSi2 (C11b)", "boundary": "(111)[1-10] symmetric tilt boundary", "method": "Plane-wave PAW DFT in our DFT code, at 0 K, without vibrations or spin–orbit coupling. The cell is a periodic bicrystal of 66 atoms, with two equivalent boundaries about 12 Å apart. r²SCAN relaxed its atoms (to 0.01 eV/Å, from a shaken start in place of the program's test for saddles) and its third vector, with the other two held at r²SCAN's bulk lattice. The boundary's energy is the bicrystal's excess over the perfect crystal, on the same k-points in the plane. The work of separation is the energy to part one boundary into two faces in the same repeat, so it has no plastic work and no larger reconstruction. The faces are as the cut leaves them, and may keep part of the boundary. r²SCAN relaxed the faces on a coarser mesh, and their energy is on the bicrystal's. The values in PBEsol and RPBE are single points on r²SCAN's structures, scaled evenly to each method's own bulk volume. The bicrystal's mesh has 96 k-points, a Gaussian smearing of 0.15 eV is extrapolated to none, and the smooth cutoff's middle is 450 eV in r²SCAN, 450 eV in PBEsol and 450 eV in RPBE. The search for lower electronic states was on for these energies.", "search": "Potentials only proposed the structures. 2,789 trials, many with annealing, varied the grains' slide and the boundary's number of atoms, in repeats of up to 2 coincidence cells, at the crystal's own composition. Most ran on the learned potential NEP89, and the learned potential PET-MAD ranked the best. The first two searches, which were independent, ended on the same energy. r²SCAN relaxed 6 candidates, and this is the lowest that ended soundly, or the simplest within 0.003 J/m² plus 0.7% of it. The cut is the weakest that the potential found among 53 flat and wavy ones.", "lab_check": "Our energies of conducting compounds' boundaries have no lab check, as we found no usable measurement.", "our_tests": "These are of samples from all our crystals. Of 62 boundaries searched again, about three times as long and from other seeds, 4 fell by 3 to 5% in energy and no other by over 1%. In 30, grains 1.7 times as thick changed the energy by 1.3% on average (at most 6.5%), and the excess volume by 0.03 Å (10% of its mean). Relaxing 13 again, with no symmetry and the program's own tolerances and test for saddles, left 12 within 0.5%, while one grain of the other transformed. On six, VASP's r²SCAN was within 3% of our DFT code's in the work of separation, and in the energy within 4%, or 0.003 J/m² for a twin of 0.02.", "doubts": ["Its work of separation is an upper bound, as a larger repeat or a further search may find a weaker cut."], "geometry": {"relation": "The upper grain is the lower one turned by 180° about the boundary's normal.", "disorientation_deg": 32, "lower_grain's_directions": {"x": "[1-10]", "y": "[11-2]"}, "r²SCAN_lattice_constants_A": [3.212, 3.212, 7.804], "in_series": ["symmetric tilt about [1-10], at 148° (the tilt angle, which is 0° on (001))", "twins by 180° about the boundary's normal"]}, "boundary_energy_J_m2": {"r²SCAN": 2.053, "PBEsol": 2.006, "RPBE": 1.784}, "r²SCAN_form": {"about": "A bond joins unlike atoms within 3.27 Å, so any between like atoms go uncounted. An atom is disturbed if its nearest shells, of twelve or more atoms, lie, as a root mean square, over a tenth of the shortest bond from their places in either grain. A hole's radius is the distance from its middle to the nearest nucleus. Counts are for one boundary.", "excess_volume_A3_per_A2": 0.29, "repeat_in_coincidence_cells": 1, "repeat's_area_A2": 36.9, "the_boundary's_plane_is": "no mirror or glide plane", "disturbed_atoms_per_nm2": 37.9, "net_bonds_missing_per_nm2": 13.5, "bonds_cut_in_separation_per_nm2": 16.3, "shortest_distances_A": {"bicrystal": {"Si–Si": 2.34, "Si–W": 2.43, "W–W": 3.14}, "bulk": {"Si–Si": 2.58, "Si–W": 2.61, "W–W": 3.21}}, "roomiest_hole's_radius_A": {"bicrystal": 2.23, "bulk": 1.74}}, "r²SCAN_sites": {"about": "The 12 most disturbed of the boundary's unlike sites, and then the bulk's.", "columns": ["element", "height_over_the_boundary_A", "in_each_repeat", "bonds", "shortest_bond_A", "mean_bond_A", "voronoi_volume_A3", "bader_charge_e"], "rows": [["Si", 0.66, 1, 3, 2.43, 2.48, 13.2, -0.1], ["W", -0.37, 1, 7, 2.45, 2.5, 14.5, 0.14], ["Si", -0.45, 1, 5, 2.5, 2.7, 15.2, 0.01], ["Si", 0.65, 1, 4, 2.5, 2.58, 14.0, -0.15], ["Si", -1.56, 1, 5, 2.58, 2.73, 15.0, -0.07], ["W", -1.42, 1, 10, 2.47, 2.62, 13.4, 0.07], ["W", 1.1, 1, 9, 2.5, 2.64, 14.8, 0.25], ["Si", 1.4, 1, 5, 2.51, 2.62, 14.7, -0.14], ["Si", 1.78, 1, 5, 2.45, 2.61, 13.7, -0.12], ["Si", -1.16, 1, 4, 2.52, 2.59, 13.5, -0.02], ["Si", -1.98, 1, 5, 2.46, 2.62, 14.5, -0.08], ["W", 2.27, 1, 10, 2.43, 2.62, 13.5, 0.09], ["W", "bulk", null, 10, 2.61, 2.61, 13.4, 0.1], ["Si", "bulk", null, 5, 2.61, 2.61, 13.4, -0.05]]}, "r²SCAN_other_forms": [{"repeat_in_coincidence_cells": 2, "boundary_energy_J_m2": 2.14, "excess_volume_A3_per_A2": 0.48}, {"repeat_in_coincidence_cells": 2, "boundary_energy_J_m2": 2.143, "excess_volume_A3_per_A2": 0.32}], "r²SCAN_structure": {"about": "The relaxed bicrystal, in Cartesian Å. One boundary lies at z = 12.28, and the other at about 0.", "cell": [[4.542, 0.0, 0.0], [-2.271, 8.127, 0.0], [0.0, 0.0, 24.57]], "atoms": ["Si 1.60 0.87 0.65", "Si -0.53 2.27 0.66", "W 1.68 7.89 1.10", "Si -0.68 6.59 1.40", "Si 1.75 5.32 1.78", "W -0.61 4.09 2.27", "Si 1.67 2.84 2.56", "Si 3.92 1.56 2.98", "W 1.66 0.33 3.27", "Si 1.66 7.20 3.60", "Si -0.60 5.98 4.01", "W 1.66 4.71 4.37", "Si -0.61 3.47 4.76", "Si 1.66 2.20 5.11", "W 3.93 0.95 5.48", "Si -0.61 7.84 5.82", "Si 1.66 6.58 6.19", "W -0.61 5.34 6.55", "Si 1.66 4.10 6.93", "Si -0.61 2.82 7.30", "W 1.66 1.58 7.62", "Si 3.93 0.34 8.05", "Si -0.61 7.22 8.39", "W 1.65 5.97 8.73", "Si -0.63 4.69 9.12", "Si 1.67 3.41 9.43", "W -0.60 2.20 9.75", "Si 1.67 0.95 10.31", "Si 1.70 7.94 10.72", "W -0.62 6.56 10.87", "Si 1.49 5.20 11.12", "Si -0.57 3.87 11.83", "W 1.70 2.82 11.91", "Si 0.67 7.26 12.94", "Si 2.80 5.86 12.95", "W 0.59 0.24 13.38", "Si 2.95 1.54 13.69", "Si 0.52 2.81 14.07", "W 2.88 4.04 14.56", "Si 0.60 5.28 14.85", "Si -1.65 6.57 15.26", "W 0.61 7.79 15.55", "Si 0.61 0.93 15.88", "Si 2.87 2.15 16.29", "W 0.61 3.41 16.66", "Si 2.88 4.66 17.04", "Si 0.61 5.93 17.39", "W -1.66 7.18 17.77", "Si 2.88 0.29 18.11", "Si 0.61 1.55 18.48", "W 2.88 2.79 18.84", "Si 0.61 4.03 19.21", "Si 2.88 5.31 19.58", "W 0.61 6.55 19.91", "Si -1.66 7.79 20.34", "Si 2.88 0.91 20.67", "W 0.62 2.16 21.01", "Si 2.91 3.44 21.41", "Si 0.60 4.72 21.72", "W 2.87 5.93 22.03", "Si 0.60 7.17 22.59", "Si 0.57 0.19 23.01", "W 2.89 1.56 23.15", "Si 0.78 2.93 23.41", "Si 2.85 4.26 24.12", "W 0.57 5.31 24.20"]}, "run_times": ["search for the boundary's low forms, on the learned potential NEP89 (in LAMMPS) and the learned potential PET-MAD, 4 runs: 757 to 1,004 s each on 16 vCPUs (AMD EPYC, Intel Xeon).", "r²SCAN relaxation of the bulk, in our DFT code (3 atoms): 136 s on 16 vCPUs (AMD EPYC).", "r²SCAN relaxation of one form of the boundary, with single points of it and of the perfect crystal, in our DFT code, 2 runs (132 to 150 atoms): 181 to 249 s each on 32 vCPUs (AMD EPYC).", "r²SCAN relaxation of one form of the boundary, with single points of it and of the perfect crystal, in our DFT code, 4 runs (66 to 126 atoms): 172 to 461 s each on 16 vCPUs (AMD EPYC).", "r²SCAN single points of the bicrystal and the perfect crystal, in our DFT code (66 atoms): 479 s on 16 vCPUs (AMD EPYC).", "search for the weakest cut, on the learned potential PET-MAD (66 atoms): 84 s on 16 vCPUs (AMD EPYC).", "r²SCAN relaxation and single point of the cleaved cell, in our DFT code (66 atoms): 883 s on 16 vCPUs (AMD EPYC).", "PBEsol relaxation of the bulk, in our DFT code (3 atoms): 106 s on 16 vCPUs (AMD EPYC).", "PBEsol single points of the bicrystal and the perfect crystal, in our DFT code (66 atoms): 169 s on 16 vCPUs (AMD EPYC).", "PBEsol single point of the cleaved cell, in our DFT code (66 atoms): 313 s on 16 vCPUs (AMD EPYC).", "RPBE relaxation of the bulk, in our DFT code (3 atoms): 105 s on 16 vCPUs (AMD EPYC).", "RPBE single points of the bicrystal and the perfect crystal, in our DFT code (66 atoms): 196 s on 16 vCPUs (AMD EPYC).", "RPBE single point of the cleaved cell, in our DFT code (66 atoms): 316 s on 16 vCPUs (AMD EPYC).", "r²SCAN single points of the bicrystal and the perfect crystal, in our DFT code, 2 runs (132 to 150 atoms): 495 to 497 s each on 32 vCPUs (AMD EPYC)."]}